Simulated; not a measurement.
{"reaction": "SiH4 + HCl → SiH3Cl + H2", "what": "Protolysis in the gas: the Cl of HCl takes the place of H on Si, and that leaves with its H.", "about": "One reaction of two uncharged molecules in the gas. The first is a precursor for atomic layer or chemical vapour deposition, a fragment of one or the product of its earlier exchanges, and the other a co-reactant, etchant, by-product or radical that it may meet. Such reactions run where doses overlap, and are only analogues of those on a surface. The reaction was listed by rule, so the same pair may react faster in another way, and its molecules may never have been made. Each is taken as a monomer, though some, such as BH3 and many of Al's, dimerise. Formulas show which atoms are joined, and no multiple bonds.", "method": {"program": "PySCF 2.15.1, in Gaussian basis sets with density fitting. Elements beyond Kr have scalar-relativistic core potentials, and lighter ones no relativity.", "search": "The learned potential OrbMol-v2 searched each molecule's shapes, conformers and spins. It sought the path from random guesses with the bonds half made, and by drawing the free molecules together, and followed each saddle down on both sides. Isomers of one complex are taken to interconvert freely.", "structures": "The lowest few forms of each molecule and the lowest path's saddles were relaxed in ωB97X-D3(BJ), in def2-TZVP with def2-SVP on C and H. So were that path's intermediates, and the reactants' complex and the deepest one where the potential binds them by over 34 kJ/mol, in one whole spin. That functional also gave the harmonic vibrations (by finite differences), the dipoles, the Mayer bond orders and the Hirshfeld charges, whose free atoms are spherical, spin-restricted Hartree–Fock ones.", "energies": "Single points on those structures in def2-TZVPD, with no counterpoise correction. ωB97M-V is the main method, and each molecule has the spin that is lowest in it. Open shells are unrestricted, and so is a singlet saddle, pair's complex or molecule with a partly filled d shell, where ωB97X-D3(BJ) finds that lower. Those states were tested for stability only in that functional, from which the others start. The d⁰ molecules of Cr, Ru and Os were tested too, unless a doubt says otherwise, but are taken as open shells only where all four functionals prefer that by 8 kJ/mol or more, since exact exchange favours it. Other singlet molecules are restricted and untested. r²SCAN has no exact exchange, and usually puts barriers too low. Spin–orbit coupling is left out, but for the levels of free O, OH and halogen atoms, which are from separate first-order PBE0 runs in our DFT code.", "CCSD(T)": "On restricted Hartree–Fock orbitals with a frozen core, in def2-TZVPP, plus MP2's change on going to def2-QZVPP. It isn't extrapolated to a complete basis. Transition metals' outer s and p shells, and the d shells of Ga to Br and In to I, are correlated in these valence bases with no counterpoise correction, which overbinds their saddles and complexes (by up to 26 kJ/mol, or 39%, in a few tests in MP2).", "thermal_terms": "Ideal gases at 1 bar, of rigid rotors with unscaled harmonic vibrations, each in one conformer. The entropy of modes under about 100 cm⁻¹ is damped by Grimme's formula. All the methods share these terms.", "rates": "Transition-state theory from the free reactants over each saddle, with Eckart's tunnelling. That is in series with their meeting, as hard spheres 5 Å across, and with the products' parting, by detailed balance with such a meeting (or for a single product, with its falling apart at kT/h). They're forward rates, in the limit of high pressure, with any complex in a steady state. An error of 10 kJ/mol changes one eightfold at 300 °C. The shared entropies' error can be tenfold too, and isn't in the spread."}, "known_errors": ["Against measurements on small molecules, ωB97M-V missed three of our five marks. Its reaction enthalpies are off by 7 kJ/mol on average (8%) in 27 cases with no transition metal, which passed, and by 20 (24%) in 14 with one, which missed. Its 16 rates of abstraction are off threefold on average, which passed. Its 12 other rates are off twentyfold, and their changes between like cases by 106%, which missed. The worst are its only two of transition metals: Ti(NMe2)4 with NH3 is ten million times too slow, for no known reason, and Fe(CO)4 with H2, which changes spin, 20,000 times too fast. Its 20 activation energies are off by 7 kJ/mol (42%), which missed. In that order CCSD(T), which lacks that Ti case, is off by 6%, 16%, elevenfold, eightfold and 21%. Four more cases have no calculated rate. Nearly all the rates are of silanes and germanes, and none is of Mo, W, Ru, Rh or Ir, nor of an exchange between centres, a silylation, an addition to an oxo or a transfer of O.", "In 47 random cases with a rate, most of them small, a separate search from other random starts gave one over ten times higher in 1 (2%), by 300,000 times, and over ten times lower in 2.", "DFT refines only the potential's lowest saddle for a stage, unless that fails. "], "molecules": {"SiH4": {"spin": "singlet", "reacting_bonds": ["Si–H 1.48 Å, order 0.96"], "charges_e": ["Si +0.29"], "dipole_D": 0.0, "symmetry_number": 12}, "HCl": {"spin": "singlet", "reacting_bonds": ["H–Cl 1.28 Å, order 0.99"], "dipole_D": 1.26, "symmetry_number": 1}, "SiH3Cl": {"spin": "singlet", "reacting_bonds": ["Si–Cl 2.05 Å, order 1.13"], "charges_e": ["Si +0.34"], "dipole_D": 1.34, "symmetry_number": 3}, "H2": {"spin": "singlet", "reacting_bonds": ["H–H 0.76 Å, order 1.00"], "dipole_D": 0.0, "symmetry_number": 2}}, "reaction_enthalpy_at_298_K_kJ_mol": {"ωB97M-V": -74.5, "PW6B95-D3(BJ)": -76.1, "PBE0-D3(BJ)": -73.2, "r²SCAN-D4": -79.0, "CCSD(T)": -72.7, "range": "6.3 kJ/mol, 8% of their mean size", "signs": "agree"}, "of_which_zero_point_kJ_mol": -4.5, "reaction_entropy_at_298_K_J_mol_K": -10.1, "ωB97M-V_reaction_free_energy_at_1_bar_kJ_mol": {"100 °C": -70.8, "200 °C": -70.1, "300 °C": -69.6, "400 °C": -69.2}, "paths": [{"whole_spin": "singlet", "tries": 192, "path": "The lowest found. A lower one may exist.", "stages": [{"saddle_between": "the reactants' complex and the products' complex, by descents in DFT", "imaginary_mode_cm-1": "947i", "enthalpy_over_the_free_reactants_at_298_K_kJ_mol": {"ωB97M-V": 155.3, "PW6B95-D3(BJ)": 147.6, "PBE0-D3(BJ)": 138.7, "r²SCAN-D4": 135.2, "CCSD(T)": 164.8, "range": "29.6 kJ/mol, 20% of their mean size", "signs": "agree"}, "of_which_zero_point_kJ_mol": 5.3, "entropy_at_298_K_J_mol_K": -113.7, "parting": ["Si–H 1.71 Å, order 0.41", "H–Cl 1.73 Å, order 0.27"], "forming": ["Si–Cl 2.50 Å, order 0.56", "H–H 0.91 Å, order 0.47"], "other_bonds_between_the_two": ["Si–H 1.81 Å, order 0.22"], "charge_on_the_first_reactants_atoms_e": 0.2, "structure_Å": "Si 0.00 0.00 0.00; H -0.10 -1.39 0.54; H 0.67 0.27 1.54; H -1.39 0.45 -0.18; H 0.95 -0.09 -1.12; Cl 0.60 2.43 0.11; H 0.74 1.11 1.22"}]}], "rates": {"°C": [100, 200, 300, 400], "log10_rate_constant_cm3_per_molecule_and_s": {"ωB97M-V": [-33.8, -29.1, -26.1, -23.9], "PW6B95-D3(BJ)": [-32.7, -28.3, -25.4, -23.3], "PBE0-D3(BJ)": [-31.5, -27.3, -24.5, -22.6], "r²SCAN-D4": [-31.0, -26.9, -24.2, -22.3], "CCSD(T)": [-35.1, -30.2, -26.9, -24.6], "range": [4.1, 3.3, 2.7, 2.3]}, "ωB97M-V_log10_chance_per_collision": [-24.5, -19.9, -16.9, -14.7], "ωB97M-V_limited_at_300_°C_by": "a saddle", "ωB97M-V_tunnelling_factor_at_the_highest_saddle": [1.9, 1.5, 1.3, 1.2]}, "run_times": ["search over shapes, conformers and spins, with the learned potential OrbMol-v2, 4 runs (2 to 5 atoms): 10 to 13 s each on 4 vCPUs (AMD EPYC, Intel Xeon).", "ωB97X-D3(BJ) relaxations and vibrations, and single points in four functionals, in PySCF, 4 runs (2 to 5 atoms): 8 to 37 s each on 4 vCPUs (AMD EPYC).", "search for a reaction's path, with the learned potential OrbMol-v2, 2 runs (7 atoms): 103 to 207 s each on 16 vCPUs (AMD EPYC).", "ωB97X-D3(BJ) saddle search and vibrations, and single points in four functionals, in PySCF (7 atoms): 158 s on 4 vCPUs (Intel Xeon).", "CCSD(T) in a triple-zeta basis, and MP2 in that and a quadruple-zeta one, in PySCF, 5 runs (2 to 7 atoms): 4 to 49 s each on 4 vCPUs (AMD EPYC)."]}